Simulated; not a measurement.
{"series": "Mg clusters on monolayer h-BN", "what_changes": "the number of atoms", "about": "These values are gathered from the members' own records, and the series may have further members that aren't given here. A pair of members is compared in the methods that have both. The methods disagree on it if two put it in opposite orders, each by more than any stated margin, and it's otherwise too close to tell if one is within that margin. Signs are counted likewise. A percentage is null where the mean size is within the margin. Agreement between methods doesn't show that they're right.", "quantities": [{"quantity": "binding of the last atom, against a lone adatom, in eV", "methods_and_checks": ["Slab DFT in our DFT code, on the lowest flat and heaped clusters that a search with learned potentials and DFT found. Each semilocal method relaxed those, and any hybrid's or VASP's values are single points. A positive binding is a gain. One that breaks or much stretches a bond of the slab counts as reacted, and is used only where no other was found, or where most clusters react. A cluster is heaped if an atom sits on top of others, or stands over 1.2 Å above one and clearly further from the slab, so an upright one counts. Any other is called flat, and can be tilted, puckered or even three-dimensional. Either may be a saddle. This method missed our own marks against measurements. In r²SCAN+rVV10, dimers' binding on metals had a median error of 47% (0.09 eV; always guessing the measured median gives 34%), too strong in 6 of 14, with the right sign in 10 of 11 changes over 0.1 eV. Lone atoms' binding, nearly all on metals, had a median error of 26% (0.53 eV; always guessing the measured median gives 15%), too strong in 21 of 26, with the right sign in 48 of 62 changes over 0.1 eV. Whether the flat cluster of six is the lower gave the observed wetting in 50 of 59 pairs, and wrongly said 'wets' in 9 and 'does not wet' in 0, while guessing that metals alone are wetted gets 50. No nitride, silica or passivated face was among these. The search can miss a form's lowest cluster, and the slab, its mesh or a sheet's cell can be too small. A search of twice the effort from another seed, on 25 random pairs whose surface mostly stays intact, ended over 0.1 eV lower for 8 of 129 structures and as much higher for 1 (by at most 1.2 eV, or 11% of that one's binding against free atoms). It found 6 forms that the first hadn't, and missed 3. With a denser mesh (and a metal one layer thicker) or a wider sheet, the binding per atom of 12 clusters of four against free atoms moved by at most 0.09 eV (2%). Heaped less flat moved by at most 0.11 eV (10% of its mean size), but for one case whose new search missed the lowest heap, by 2.0 eV."], "members": [{"member": "2 atoms", "r²SCAN+rVV10": 0.14, "PBEsol": 0.18, "rev-vdW-DF2": 0.06, "HSE06+D3(BJ)": 0.17}, {"member": "3 atoms", "r²SCAN+rVV10": 0.49, "PBEsol": 0.52, "rev-vdW-DF2": 0.26}, {"member": "4 atoms", "note": "Its own record lists doubts.", "r²SCAN+rVV10": 0.96, "PBEsol": 1.03, "rev-vdW-DF2": 0.55}, {"member": "5 atoms", "note": "Its own record lists doubts.", "r²SCAN+rVV10": 0.44, "PBEsol": 0.49, "rev-vdW-DF2": 0.25}, {"member": "6 atoms", "note": "Its own record lists doubts.", "r²SCAN+rVV10": 0.56, "PBEsol": 0.59, "rev-vdW-DF2": 0.31}], "agreement": {"margin": 0.05, "all methods": {"on_each_member's_sign": {"agree": 5, "disagree": 0}, "on_each_pair's_order": {"agree": 8, "disagree": 0, "too_close_to_tell": 2}}, "PBEsol against r²SCAN+rVV10": {"on_each_member's_sign": {"agree": 5, "disagree": 0}, "on_each_pair's_order": {"agree": 9, "disagree": 0, "too_close_to_tell": 1}, "mean_difference": 0.044, "mean_absolute_difference_as_percent_of_the_mean_size": 8.5, "mean_absolute_difference_in_changes_between_members_as_percent_of_their_mean_size": 5.7}, "rev-vdW-DF2 against r²SCAN+rVV10": {"on_each_member's_sign": {"agree": 5, "disagree": 0}, "on_each_pair's_order": {"agree": 8, "disagree": 0, "too_close_to_tell": 2}, "mean_difference": -0.232, "mean_absolute_difference_as_percent_of_the_mean_size": 44.8, "mean_absolute_difference_in_changes_between_members_as_percent_of_their_mean_size": 40.9}}}, {"quantity": "energy per atom over the bulk metal, in eV", "methods_and_checks": ["Slab DFT in our DFT code, on the lowest flat and heaped clusters that a search with learned potentials and DFT found. Each semilocal method relaxed those, and any hybrid's or VASP's values are single points. A positive binding is a gain. One that breaks or much stretches a bond of the slab counts as reacted, and is used only where no other was found, or where most clusters react. A cluster is heaped if an atom sits on top of others, or stands over 1.2 Å above one and clearly further from the slab, so an upright one counts. Any other is called flat, and can be tilted, puckered or even three-dimensional. Either may be a saddle. This method missed our own marks against measurements. In r²SCAN+rVV10, dimers' binding on metals had a median error of 47% (0.09 eV; always guessing the measured median gives 34%), too strong in 6 of 14, with the right sign in 10 of 11 changes over 0.1 eV. Lone atoms' binding, nearly all on metals, had a median error of 26% (0.53 eV; always guessing the measured median gives 15%), too strong in 21 of 26, with the right sign in 48 of 62 changes over 0.1 eV. Whether the flat cluster of six is the lower gave the observed wetting in 50 of 59 pairs, and wrongly said 'wets' in 9 and 'does not wet' in 0, while guessing that metals alone are wetted gets 50. No nitride, silica or passivated face was among these. The search can miss a form's lowest cluster, and the slab, its mesh or a sheet's cell can be too small. A search of twice the effort from another seed, on 25 random pairs whose surface mostly stays intact, ended over 0.1 eV lower for 8 of 129 structures and as much higher for 1 (by at most 1.2 eV, or 11% of that one's binding against free atoms). It found 6 forms that the first hadn't, and missed 3. With a denser mesh (and a metal one layer thicker) or a wider sheet, the binding per atom of 12 clusters of four against free atoms moved by at most 0.09 eV (2%). Heaped less flat moved by at most 0.11 eV (10% of its mean size), but for one case whose new search missed the lowest heap, by 2.0 eV."], "members": [{"member": "2 atoms", "r²SCAN+rVV10": 1.61, "PBEsol": 1.56, "rev-vdW-DF2": 1.19}, {"member": "3 atoms", "r²SCAN+rVV10": 1.47, "PBEsol": 1.42, "rev-vdW-DF2": 1.12}, {"member": "4 atoms", "note": "Its own record lists doubts.", "r²SCAN+rVV10": 1.28, "PBEsol": 1.22, "rev-vdW-DF2": 1.01}, {"member": "5 atoms", "note": "Its own record lists doubts.", "r²SCAN+rVV10": 1.27, "PBEsol": 1.21, "rev-vdW-DF2": 1.0}, {"member": "6 atoms", "note": "Its own record lists doubts.", "r²SCAN+rVV10": 1.25, "PBEsol": 1.18, "rev-vdW-DF2": 0.99}], "agreement": {"margin": 0.04, "all methods": {"on_each_member's_sign": {"agree": 5, "disagree": 0}, "on_each_pair's_order": {"agree": 7, "disagree": 0, "too_close_to_tell": 3}}, "PBEsol against r²SCAN+rVV10": {"on_each_member's_sign": {"agree": 5, "disagree": 0}, "on_each_pair's_order": {"agree": 7, "disagree": 0, "too_close_to_tell": 3}, "mean_difference": -0.058, "mean_absolute_difference_as_percent_of_the_mean_size": 4.2, "mean_absolute_difference_in_changes_between_members_as_percent_of_their_mean_size": 5.4}, "rev-vdW-DF2 against r²SCAN+rVV10": {"on_each_member's_sign": {"agree": 5, "disagree": 0}, "on_each_pair's_order": {"agree": 7, "disagree": 0, "too_close_to_tell": 3}, "mean_difference": -0.314, "mean_absolute_difference_as_percent_of_the_mean_size": 22.8, "mean_absolute_difference_in_changes_between_members_as_percent_of_their_mean_size": 43.5}}}, {"quantity": "heaped less flat, for the whole cluster (positive if flat is lower), in eV", "methods_and_checks": ["Slab DFT in our DFT code, on the lowest flat and heaped clusters that a search with learned potentials and DFT found. Each semilocal method relaxed those, and any hybrid's or VASP's values are single points. A positive binding is a gain. One that breaks or much stretches a bond of the slab counts as reacted, and is used only where no other was found, or where most clusters react. A cluster is heaped if an atom sits on top of others, or stands over 1.2 Å above one and clearly further from the slab, so an upright one counts. Any other is called flat, and can be tilted, puckered or even three-dimensional. Either may be a saddle. This method missed our own marks against measurements. In r²SCAN+rVV10, dimers' binding on metals had a median error of 47% (0.09 eV; always guessing the measured median gives 34%), too strong in 6 of 14, with the right sign in 10 of 11 changes over 0.1 eV. Lone atoms' binding, nearly all on metals, had a median error of 26% (0.53 eV; always guessing the measured median gives 15%), too strong in 21 of 26, with the right sign in 48 of 62 changes over 0.1 eV. Whether the flat cluster of six is the lower gave the observed wetting in 50 of 59 pairs, and wrongly said 'wets' in 9 and 'does not wet' in 0, while guessing that metals alone are wetted gets 50. No nitride, silica or passivated face was among these. The search can miss a form's lowest cluster, and the slab, its mesh or a sheet's cell can be too small. A search of twice the effort from another seed, on 25 random pairs whose surface mostly stays intact, ended over 0.1 eV lower for 8 of 129 structures and as much higher for 1 (by at most 1.2 eV, or 11% of that one's binding against free atoms). It found 6 forms that the first hadn't, and missed 3. With a denser mesh (and a metal one layer thicker) or a wider sheet, the binding per atom of 12 clusters of four against free atoms moved by at most 0.09 eV (2%). Heaped less flat moved by at most 0.11 eV (10% of its mean size), but for one case whose new search missed the lowest heap, by 2.0 eV."], "members": [{"member": "3 atoms", "r²SCAN+rVV10": 0.16, "PBEsol": 0.08, "rev-vdW-DF2": 0.15}, {"member": "4 atoms", "note": "Its own record lists doubts.", "r²SCAN+rVV10": -0.64, "PBEsol": -0.67, "rev-vdW-DF2": -0.37, "HSE06+D3(BJ)": -0.29}, {"member": "5 atoms", "note": "Its own record lists doubts.", "r²SCAN+rVV10": -0.6, "PBEsol": -0.67, "rev-vdW-DF2": -0.36}, {"member": "6 atoms", "note": "Its own record lists doubts.", "r²SCAN+rVV10": -0.44, "PBEsol": -0.55, "rev-vdW-DF2": -0.24, "HSE06+D3(BJ)": -0.26}], "agreement": {"margin": 0.05, "all methods": {"on_each_member's_sign": {"agree": 4, "disagree": 0}, "on_each_pair's_order": {"agree": 4, "disagree": 0, "too_close_to_tell": 2}}, "PBEsol against r²SCAN+rVV10": {"on_each_member's_sign": {"agree": 4, "disagree": 0}, "on_each_pair's_order": {"agree": 5, "disagree": 0, "too_close_to_tell": 1}, "mean_difference": -0.0725, "mean_absolute_difference_as_percent_of_the_mean_size": 15.8, "mean_absolute_difference_in_changes_between_members_as_percent_of_their_mean_size": 9.8}, "rev-vdW-DF2 against r²SCAN+rVV10": {"on_each_member's_sign": {"agree": 4, "disagree": 0}, "on_each_pair's_order": {"agree": 5, "disagree": 0, "too_close_to_tell": 1}, "mean_difference": 0.175, "mean_absolute_difference_as_percent_of_the_mean_size": 39.1, "mean_absolute_difference_in_changes_between_members_as_percent_of_their_mean_size": 34.4}, "HSE06+D3(BJ) against r²SCAN+rVV10": {"on_each_member's_sign": {"agree": 2, "disagree": 0}, "on_each_pair's_order": {"agree": 0, "disagree": 0, "too_close_to_tell": 1}, "mean_difference": 0.265, "mean_absolute_difference_as_percent_of_the_mean_size": 49.1, "mean_absolute_difference_in_changes_between_members_as_percent_of_their_mean_size": 85.0}}}]}